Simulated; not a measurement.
{"formula": "Ba2SrPoO6", "space_group": "R-3", "property": "Bader charges", "method": {"name": "r²SCAN, with Bader's analysis of the density", "program": "our DFT code", "known_error": "In our tests on over 100 crystals, our DFT code's and VASP's mean charges of an element differed by 0.01 e in the median, and by about 0.3 e at most, in perchlorates, where our DFT code's match a calculation with all the electrons."}, "notes": ["A Bader charge is not an oxidation state: in a salt it's usually smaller, and in an alloy it also counts how the atoms share the space.", "Our own script averages the atoms' charges, and gives any maximum of the density on a bond between two like atoms of a non-metal or metalloid to those atoms.", "The values leave out spin–orbit coupling.", "The remaining notes are on the crystal's structure and ground state.", "Nearly all the compounds of Po from which the hull is built are copies of like elements' compounds, so a missing competing phase is likelier than usual."], "caution": "The crystal's structure or ground state is in some doubt; see the notes after the results.", "structure": {"cell": {"a": 6.255, "c": 14.948}, "sites": [["Ba", "6c", 0, 0, 0.2532], ["Sr", "3a", 0, 0, 0], ["Po", "3b", 0, 0, 0.5], ["O", "18f", 0.0342, 0.4507, 0.2455]], "relaxed_in": "r²SCAN", "starting_structure": "a guess, made by putting other elements into another crystal's structure, with its cell estimated from like compounds, by learned potentials and a fit to DFT's volumes"}, "values": {"mean_charges_e": {"Ba": 1.6, "Sr": 1.6, "Po": 2.99, "O": -1.3}, "mean_basin_volumes_Å3": {"Ba": 24.6, "Sr": 15.6, "Po": 11.5, "O": 15.4}}, "ground_state": {"method": "r²SCAN", "program": "our DFT code", "energy_above_hull_meV_per_atom": 0, "magnetic_order": "none"}, "notes_on_the_results": {"notes": ["The remaining notes are on the crystal's structure and ground state.", "Spin–orbit coupling narrows the gap in r²SCAN little, if at all. In our tests on such compounds of Pb, Bi or Po, that gap was typically 20 to 30% narrower than HSE06's, which may itself be too wide."]}, "run_times": {"this_property": ["Our DFT code, r²SCAN single point with Bader charges (10 atoms, 6×6×6 k-mesh): 24 s on 4 vCPUs (Intel Xeon)."]}}